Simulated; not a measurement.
{"series": "Adsorption of the hydrides of Si, P, S and Cl on zinc-blende ZnS(110), with one H₂S for each top Zn, a third of them split into SH and H", "what_changes": "the element", "about": "These values are gathered from the members' own records, and the series may have further members that aren't given here. A pair of members is compared in the methods that have both. The methods disagree on it if two put it in opposite orders, each by more than any stated margin, and it's otherwise too close to tell if one is within that margin. Signs are counted likewise. A percentage is null where the mean size is within the margin. Agreement between methods doesn't show that they're right.", "quantities": [{"quantity": "adsorption energy, in eV", "methods_and_checks": ["Plane-wave PAW DFT, with one adsorbate in a periodic slab's cell. A learned potential proposed the poses, r²SCAN+rVV10 relaxed the best, and the other functionals took its lowest structure, which they relaxed again on metals and left as it was elsewhere, so another form may be lower in them. Each value is for the lowest structure found in which the adsorbate stays whole, counted from the clean slab and the free adsorbate, and is negative for binding. A member that reacted in every start, or in effect in its lowest structure, is missing. Reactions weren't searched for and no barrier was calculated, so a member with no remark on a lower product may be only metastable too. Members can also differ in their cell, as each one's coverage shows, and unlike surfaces in their slab's thickness and in how fully they're ended."], "members": [{"member": "SiH4", "note": "0.8 per nm²; no bond to the surface; counted from a metastable form of the clean slab; its class is unchecked against measurements", "r²SCAN+rVV10": -0.26, "rev-vdW-DF2": -0.24, "RPBE-D3": -0.24, "HSE06-D3": -0.33, "ωB97M-V": -0.31}, {"member": "PH3", "note": "0.8 per nm²; no bond to the surface; counted from another form of the clean slab, 0.06 eV below its first in r²SCAN+rVV10; its class is unchecked against measurements", "r²SCAN+rVV10": -0.31, "rev-vdW-DF2": -0.28, "RPBE-D3": -0.26, "HSE06-D3": -0.38, "ωB97M-V": -0.35}, {"member": "H2S", "note": "0.8 per nm²; hydrogen-bonded; counted from another form of the clean slab, 0.06 eV below its first in r²SCAN+rVV10; its class is unchecked against measurements", "r²SCAN+rVV10": -0.31, "rev-vdW-DF2": -0.27, "RPBE-D3": -0.3, "HSE06-D3": -0.35, "ωB97M-V": -0.34}, {"member": "HCl", "note": "0.8 per nm²; hydrogen-bonded; counted from a metastable form of the clean slab; the search also met a lower product of a reaction, at -0.56 eV in r²SCAN+rVV10; its class is unchecked against measurements", "r²SCAN+rVV10": -0.46, "rev-vdW-DF2": -0.43, "RPBE-D3": -0.38, "HSE06-D3": -0.47, "ωB97M-V": -0.34}], "agreement": {"margin": 0.05, "all methods": {"on_each_member's_sign": {"agree": 4, "disagree": 0}, "on_each_pair's_order": {"agree": 0, "disagree": 0, "too_close_to_tell": 6}}, "rev-vdW-DF2 against r²SCAN+rVV10": {"on_each_member's_sign": {"agree": 4, "disagree": 0}, "on_each_pair's_order": {"agree": 3, "disagree": 0, "too_close_to_tell": 3}, "mean_difference": 0.03, "mean_absolute_difference_as_percent_of_the_mean_size": 9.0, "mean_absolute_difference_in_changes_between_members_as_percent_of_their_mean_size": 10.0}, "RPBE-D3 against r²SCAN+rVV10": {"on_each_member's_sign": {"agree": 4, "disagree": 0}, "on_each_pair's_order": {"agree": 3, "disagree": 0, "too_close_to_tell": 3}, "mean_difference": 0.04, "mean_absolute_difference_as_percent_of_the_mean_size": 11.9, "mean_absolute_difference_in_changes_between_members_as_percent_of_their_mean_size": 40.0}, "HSE06-D3 against r²SCAN+rVV10": {"on_each_member's_sign": {"agree": 4, "disagree": 0}, "on_each_pair's_order": {"agree": 3, "disagree": 0, "too_close_to_tell": 3}, "mean_difference": -0.0475, "mean_absolute_difference_as_percent_of_the_mean_size": 14.2, "mean_absolute_difference_in_changes_between_members_as_percent_of_their_mean_size": 35.0}, "ωB97M-V against r²SCAN+rVV10": {"on_each_member's_sign": {"agree": 4, "disagree": 0}, "on_each_pair's_order": {"agree": 0, "disagree": 0, "too_close_to_tell": 6}, "mean_difference": 0.0, "mean_absolute_difference_as_percent_of_the_mean_size": 17.9, "mean_absolute_difference_in_changes_between_members_as_percent_of_their_mean_size": 86.7}}}]}